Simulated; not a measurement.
{"film": "amorphous In–Ga–Zn oxide (In:Ga:Zn = 1:1:2)", "defect": "one added F", "series": "Added F atoms in amorphous In–Ga–Zn oxide (In:Ga:Zn = 1:1:2), from site to site", "method": "Plane-wave PAW DFT in our DFT code, at the one k-point (¼, ¼, ¼) and at the film's own fixed lattice. r²SCAN found the structures, with the middle of a smooth cutoff at 330 eV in the searches and then at 540 eV. HSE06, DD-PBE0 and HISS are single points at those structures, at 510 eV. DD-PBE0 has 1/ε∞ = 0.28 of exact exchange, by the film's calculated ε∞, and HISS is a double range-separated hybrid. An even number of electrons was relaxed without spin, and then tested for a lower magnetic state in r²SCAN, but not in the hybrids. \"HSE06, relaxed\" is no single point, but has each structure converged again in HSE06. At each charge DFT relaxed starting structures about the site. Where a first round of those gave a form of the wanted sort, with an even number of electrons, a learned potential proposed more. The lowest form of that sort was taken, which needn't be the lowest in the cell. Where hops were searched, it then settled, step by step, into any lower minimum that it reaches with its charge kept, either over less than 0.2 eV or, if that minimum is no hop away, by a way no higher than its lowest hop. The film wasn't annealed about it. Only the ion F⁻ was searched, between the film's atoms or in the place of an O that it pushes out. The first starts lay within about 3.5 Å of the chosen O, and were followed wherever they relaxed to. A hop moves the defect by over 1.5 Å, or changes which anions are bonded to each other. It keeps its charge all the way, and in r²SCAN has a barrier back of at least 0.15 eV. Ways on which the charge leaves for a band weren't aimed at, and don't count. A move of under 2.5 Å counts only if the ion both loses a metal and gains one. Changing places with an O was hardly searched. A hop may only cross the void that it's in, and leaving that can take several times as much, so the lowest doesn't show how mobile it is. A hop's barrier is r²SCAN's highest saddle over the start, with no zero-point energy or correction for images. Where it has several, those within 0.1 eV of that one were tested too, and some lower ones, as where its prefactor is large. Its rate adds the waiting time over any of them that lengthens the wait by a quarter or more in some method. An untested one may still be the slowest. A rate is along that one way, and counts no time in any minimum but the start. A hop's end may fall further. A single hop may be undone, so these aren't the activation energies of diffusion. Climbing-image nudged elastic bands (NEBs) ran towards the likeliest neighbouring minima. A saddle was sought at each hump, and any that converged was relaxed down both sides, until saddles, or NEBs with no hump, joined the two ends, or a few rounds had run. The lowest hops found are given, with each sort of end in turn. Rates are from harmonic transition-state theory with quantum modes and no thermal expansion, times Skodje and Truhlar's tunnelling factor for a parabolic barrier. A prefactor is one saddle's rate divided by exp(−barrier/kT), so it includes the zero-point energy, which the barrier leaves out. Every method's rate has r²SCAN's prefactor, in which any other mode within 15 cm⁻¹ of zero counts as 15. The modes are the whole cell's, at the lower cutoff. Structures and charges are r²SCAN's. A way that was still unjoined after a few rounds of NEBs was dropped, unless those put it under every joined hop, in which case more were run. In, Ga and Zn count as bonded to O, F or N within 2.65, 2.35 and 2.5 Å, and to Cl within 0.35 more. Two anions are bonded within 2.1 Å, or 2.3 with Cl. A metal's count of O leaves out an added O₂. Its bond to O is broken or made if it passes that length by 0.15 Å on both sides.", "film's_making": "The film is modelled by 8 cubic, periodic and stoichiometric cells of 162 atoms, with no surface and no hydrogen of their own. A learned potential cooled each from a melt, at 30 K/ps from 1,900 to 700 K, at no pressure. Most compositions were cooled more slowly, but those like this one then tend to crystallise. r²SCAN relaxed the cells to zero pressure, though a cube keeps a shear stress of about 1 GPa, and aged them: it put a vacancy (neutral, and +2) or a proton at each O, or a hydride beside each metal atom, relaxed, undid that and relaxed again, and kept any form that was over 0.04 eV lower with no O–O or metal–metal bond. A wider search can still find lower ones. A sputtered or ALD film isn't made so, and its structure may differ.", "known_errors": "At 14 sites of seven such defects in two compositions, r²SCAN's search was repeated with about twice the starts and paths. Two, of F and Cl in an O's place, found lower starts and hadn't ended. Of the others' 14 lowest barriers, eight stayed within 0.05 eV, and six fell, by 3 to 23%, so a lower hop is often missed. Converged again in cells four times as large, in r²SCAN at the lower cutoff, 13 barriers moved by 0.06 eV (root mean square; 4% of their mean), and one of them by about 20%. Another, which moves 26 atoms, didn't converge there. At the same structures, 94 r²SCAN barriers, none of them O₂'s, differed in VASP by 0.05 eV (root mean square; 4% of their mean), and the oxide ion's by 9%. Against the RPA at the same structures, 131 barriers of F, Cl, N₂ and the oxide ion differed by 8% in r²SCAN, 4% in HSE06, 5% in DD-PBE0 and 14% in HISS (root mean squares, over their mean of 1.3 eV). These defects' prefactors weren't tested, and nor was the harmonic approximation.", "lab_check": "We know of no measured barrier or rate that is surely this defect's, so these values are unchecked.", "cell": {"atoms": "In18 Ga18 Zn36 O90", "side_Å": 12.79, "film's_density_g/cm³": 5.67}, "site": "cell 2, site 115, an O that was chosen at random, apart from its cell's others", "charges": [{"charge": "−1", "start": {"it_is": "a fluoride ion", "its_anions": [{"atom": "F", "its_metals_(and_how_many_O_each_has)": "Zn at 2.18 Å (3 O), Zn at 2.19 Å (4 O), In at 2.35 Å (4 O), Zn at 2.37 Å (4 O)", "Bader_charge_e": -0.81}]}, "search": "42 relaxations at neighbouring places, 28 NEBs and 35 saddles, some of which may be the same", "hops": [{"hop": "F moves to another place", "its_move_Å": 2.71, "its_metals": {"kept": "InZn", "lost": "Zn2", "gained": "none"}, "saddles_on_the_way": 3, "at_the_highest": "a rearrangement on the way", "film's_change": {"furthest_move": "F by 2.71 Å", "move_over_0.5_Å": "1 F, 6 O, 2 Zn and 1 In", "bonds_broken": "3 In–O, 1 Ga–O and 3 Zn–O", "bonds_made": "3 In–O and 4 Zn–O"}, "saddle": {"its_unstable_mode_moves_most": "O", "its_anions": [{"atom": "F", "its_metals_(and_how_many_O_each_has)": "Zn at 2.12 Å (4 O), Zn at 2.17 Å (3 O), In at 2.23 Å (4 O)", "Bader_charge_e": -0.8}], "moving_O's_metals": "Zn at 1.86 Å (4 O), In at 2.13 Å (6 O), In at 2.21 Å (6 O)", "atoms_within_3.5_Å_of_the_moving_O_xyz": "O 0.00 0.00 0.00; Zn 1.21 -0.50 -1.32; In -1.41 1.19 1.05; In -0.35 -2.04 0.77; O -1.82 -0.85 1.82; O -0.16 0.23 -2.72; O 0.19 1.24 2.44; In 2.10 1.21 1.39; In -2.01 -0.38 -1.95; F 2.80 -0.44 0.07; O 1.14 -2.57 -0.75; O -2.99 0.54 -0.33; O 1.24 -1.84 2.19; O -2.23 -2.21 -0.67; O -0.75 3.24 0.19; Zn 0.73 -0.46 3.39", "imaginary_wavenumber_cm⁻¹": 125}, "end": {"it_is": "a fluoride ion", "its_anions": [{"atom": "F", "its_metals_(and_how_many_O_each_has)": "Zn at 2.02 Å (3 O), In at 2.15 Å (5 O)", "Bader_charge_e": -0.81}]}, "end_over_the_start_eV": {"r²SCAN": -0.02, "HSE06": -0.12, "DD-PBE0": -0.16, "HISS": -0.33, "HSE06, relaxed": -0.13}, "barrier_eV": {"r²SCAN": 0.52, "HSE06": 0.53, "DD-PBE0": 0.52, "HISS": 0.46, "HSE06, relaxed": 0.52}, "barrier's_range_across_methods": {"eV": 0.06, "percent_of_their_mean": 12}, "zero-point_change_eV": 0.06, "rates": {"100 °C": {"prefactor_THz": 0.36, "log10_of_the_rate_per_second": {"r²SCAN": 4.5, "HSE06": 4.4, "DD-PBE0": 4.6, "HISS": 5.3, "HSE06, relaxed": 4.5}, "range_in_decades": 0.8}, "250 °C": {"prefactor_THz": 0.5, "log10_of_the_rate_per_second": {"r²SCAN": 6.7, "HSE06": 6.6, "DD-PBE0": 6.7, "HISS": 7.2, "HSE06, relaxed": 6.6}, "range_in_decades": 0.6}, "400 °C": {"prefactor_THz": 0.57, "log10_of_the_rate_per_second": {"r²SCAN": 7.8, "HSE06": 7.8, "DD-PBE0": 7.9, "HISS": 8.3, "HSE06, relaxed": 7.8}, "range_in_decades": 0.5}}}, {"hop": "F moves to another place", "its_move_Å": 2.32, "its_metals": {"kept": "Zn", "lost": "InZn2", "gained": "Zn"}, "saddles_on_the_way": 3, "film's_change": {"furthest_move": "F by 2.32 Å", "move_over_0.5_Å": "1 F, 4 O and 2 Zn", "bonds_broken": "1 In–O, 1 Ga–O and 2 Zn–O", "bonds_made": "2 In–O and 3 Zn–O"}, "saddle": {"its_unstable_mode_moves_most": "F", "its_anions": [{"atom": "F", "its_metals_(and_how_many_O_each_has)": "Zn at 2.02 Å (3 O), Zn at 2.36 Å (4 O)", "Bader_charge_e": -0.8}], "atoms_within_3.5_Å_of_the_moving_F_xyz": "F 0.00 0.00 0.00; Zn 1.88 0.00 -0.73; Zn -0.46 1.89 -1.35; Zn -1.70 -1.87 -0.32; O 0.87 0.62 -2.40; O -0.47 -1.98 -1.73; Ga -0.62 -0.47 -2.76; O -0.84 2.77 0.26; O 2.93 -0.44 0.89; O 1.05 1.63 2.48; O -0.51 -0.90 3.06; O -1.82 0.96 -2.49; Ga -0.42 0.89 3.21", "imaginary_wavenumber_cm⁻¹": 82}, "end": {"it_is": "a fluoride ion", "its_anions": [{"atom": "F", "its_metals_(and_how_many_O_each_has)": "Zn at 1.94 Å (4 O), Zn at 1.98 Å (3 O)", "Bader_charge_e": -0.78}]}, "end_over_the_start_eV": {"r²SCAN": 0.32, "HSE06": 0.26, "DD-PBE0": 0.25, "HISS": 0.14, "HSE06, relaxed": 0.26}, "barrier_eV": {"r²SCAN": 0.64, "HSE06": 0.61, "DD-PBE0": 0.62, "HISS": 0.64, "HSE06, relaxed": 0.6}, "barrier's_range_across_methods": {"eV": 0.04, "percent_of_their_mean": 7}, "zero-point_change_eV": 0.0, "rates": {"100 °C": {"prefactor_THz": 6.3, "log10_of_the_rate_per_second": {"r²SCAN": 4.2, "HSE06": 4.6, "DD-PBE0": 4.4, "HISS": 4.1, "HSE06, relaxed": 4.7}, "range_in_decades": 0.6}, "250 °C": {"prefactor_THz": 6.9, "log10_of_the_rate_per_second": {"r²SCAN": 6.7, "HSE06": 7.0, "DD-PBE0": 6.8, "HISS": 6.7, "HSE06, relaxed": 7.1}, "range_in_decades": 0.4}, "400 °C": {"prefactor_THz": 7.2, "log10_of_the_rate_per_second": {"r²SCAN": 8.1, "HSE06": 8.3, "DD-PBE0": 8.2, "HISS": 8.1, "HSE06, relaxed": 8.4}, "range_in_decades": 0.3}}}], "barriers_of_the_other_hops_that_were_found,_in_r²SCAN_at_the_lower_cutoff_eV": [1.21, 1.31, 1.36, 1.42, 1.99, 2.24, 2.63], "notes": ["While its hops were searched, it settled 0.10 eV under the first search's lowest form, in r²SCAN, and they start from there."]}], "note_on_the_runs": "A run of rough relaxations has up to four, with the time of all and the steps of the longest.", "run_times": ["rough r²SCAN relaxations of a search, in our DFT code, 12 runs (163 atoms): 121 to 2,103 s each on 4 vCPUs (AMD EPYC, Intel Xeon).", "rough r²SCAN bands, with their saddles and descents, in our DFT code, 28 runs (163 atoms): 258 to 12,036 s each on 4 vCPUs (AMD EPYC, AMD EPYC 9755, Intel Xeon).", "r²SCAN saddle search and single point, in our DFT code, 2 runs (163 atoms): 425 to 439 s each on 8 vCPUs (Intel Xeon).", "single points in HSE06, DD-PBE0, HISS, with the search for lower states, in our DFT code, 4 runs (163 atoms): 41 to 63 s each on one H100.", "HSE06 saddle search and single point, in our DFT code, 2 runs (163 atoms): 40 s each on one H100.", "r²SCAN relaxation and single point, in our DFT code, 2 runs (163 atoms): 251 to 562 s each on 8 vCPUs (Intel Xeon).", "HSE06 relaxation and single point, in our DFT code, 2 runs (163 atoms): 26 s each on one H100.", "the whole cell's rough r²SCAN force constants, by finite differences, in our DFT code, 3 runs (163 atoms): 194 to 215 s each on one H100."]}